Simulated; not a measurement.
{"formula": "Sc2Ni3IrGe4", "space_group": "P-4m2", "property": "plasma frequency and Fermi velocity", "method": {"name": "r²SCAN", "program": "The DFT code and BoltzTraP2 26.3.1", "known_error": "In our tests on 28 metals, its plasma frequencies missed the measured ones by 13% in the median and were mostly too high, most of all in the magnets Fe and FeSn, at 1.7 and 2.6 times the measured."}, "notes": ["BoltzTraP2 interpolated the bands from 845 irreducible k-points. The sums over the Fermi surface are at 300 K, without spin–orbit coupling. The plasma frequency is Drude's, unscreened. All electrons are taken to have one mean free path λ, which isn't calculated. Correlations that make electrons heavier are left out."], "structure": {"cell": {"a": 3.897, "c": 9.983}, "sites": [["Sc", "2g", 0, 0.5, 0.2539], ["Ni", "1a", 0, 0, 0], ["Ni", "2g", 0, 0.5, 0.6299], ["Ir", "1b", 0.5, 0.5, 0], ["Ge", "1c", 0.5, 0.5, 0.5], ["Ge", "1d", 0, 0, 0.5], ["Ge", "2g", 0, 0.5, 0.8552]], "relaxed_in": "r²SCAN", "starting_structure": "a guess, made by putting other elements into a known structure and scaling its cell"}, "values": {"plasma_frequency_eV": 4.37, "rms_fermi_velocity_1e5_m_per_s": 5.18, "resistivity_times_mean_free_path_1e-16_ohm_m2": 13.8, "lowest_plasma_frequency_eV": 4.29, "highest_plasma_frequency_eV": 4.41, "resistivity_times_mean_free_path_along_best_axis_1e-16_ohm_m2": 13.5, "resistivity_times_mean_free_path_along_worst_axis_1e-16_ohm_m2": 14.7}, "ground_state": {"method": "r²SCAN", "program": "dft", "energy_above_hull_meV_per_atom": 55, "magnetic_order": "none"}, "notes_on_the_results": {"notes": ["The plasma frequency is 4.41 eV in the ab plane and 4.29 along c, with a root mean square of 4.37. On their own k-mesh, these sums have 0.41 states per eV and atom at the Fermi level.", "The resistivity times λ is 13.5 × 10⁻¹⁶ Ω m² in the ab plane and 14.7 along c, with a harmonic mean of 13.8."]}, "run_times": {"this_property": ["r²SCAN single point with band energies (10 atoms, 294 k-points, bands at 60 k-points): 31 s on 4 vCPUs (AMD EPYC).", "r²SCAN single point with band energies, 6 runs (10 atoms, 294 k-points): from 12 s (bands at 140 k-points) to 29 s (bands at 845 k-points) on 16 vCPUs (AMD EPYC), summing to 2.2 min.", "BoltzTraP2, band interpolation and Boltzmann transport, 4 runs (10 atoms, 6 bands): from 5 s (60 irreducible k-points) to 9 s (845 irreducible k-points) on 4 vCPUs (AMD EPYC), summing to 24 s.", "Together these used 39 vCPU-minutes."]}}